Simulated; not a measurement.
{"property": "local vibrational modes of a defect", "host": "4H-SiC", "formula": "SiC", "defect": "an interstitial N", "symbol": "N_i", "charge": "0", "space_group_of_the_host": "P6_3mc", "series": ["Local modes of an interstitial atom in 4H-SiC", "Local modes of N_i in 4H-SiC, by charge", "Local modes of N_i(0) across hosts"], "method": "Every value is calculated by DFT, and not measured, in the plane-wave PAW program VASP 6.6.1, and is in the meta-GGA r²SCAN unless it's under another method's name. The cell has 96 sites, on the lattice of r²SCAN in our DFT code, with one mean-value k-point, a cutoff of 500 eV and the PAW files C_GW_new, N_GW_new and Si. Each run began with a rough one in PBEsol. The form and spin that it starts from were the lowest at this charge in HSE06, in a search of many sites, shapes and spins in our DFT code, on an earlier build, in which this charge is stable for some Fermi levels. That leaves out states whose carrier spreads into the host's bands. Such a search misses a lower form in about 4% of cases. r²SCAN relaxed that start, and moved the light atom (N#1) by ±0.02 Å along three axes. The other force constants began as the perfect supercell's in r²SCAN, with guessed springs for new bonds. Those that a local mode needs were then calculated, by further moves along it, until at least 95% of it lay along calculated moves. That analysis is by our own code. To compare methods, the screened hybrid HSE06 and the GGAs PBEsol and RPBE were each set to relax the defect in that cell, and to move it there along the highest of those modes, up to three (only the highest of a degenerate set), allowing for a small change in their shape. All keep that one lattice. Each method's own would change its values. There is no dispersion term, spin–orbit coupling, temperature or zero-point expansion of the lattice.", "lab_check": "For modes of heavier atoms, r²SCAN passed a check against 45 measured lines in semiconductors, with none in an oxide. It found no mode for one. Its harmonic values of the rest were 2.0% off on average and 9% at worst, and its changes between defects in one host were 8% off, with the right sign in 269 of the 270 that were over 3%. HSE06 was about 2% off, and PBEsol and RPBE 3 to 4% too low. Over both H and heavier atoms, 45 isotope shifts were 4.6% off. Most of the measured lines were read in abstracts, reviews and tables, and no mode in a gap of the host's bands was among them.", "known_error": "In 95 defects in oxides, nitrides and other crystals with wide gaps, a cell of about twice this size changed local modes by 0.5% on average and 2.6% at most, but for one that relaxed otherwise. A 2×2×2 k-mesh changed those of about 120 defects by 0.2% on average and 3% at most. Harder PAW files at 950 eV changed 115 defects' modes by 0.5% on average and 7% at most. Moving every atom changed three defects' by at most 0.2%. A mode near a band's edge can count as local in one cell and not in another, and one can be missed if it's weakly localised, above all in a gap, or if it lies mostly on a displaced neighbour. Under 1,000 cm⁻¹ HSE06's values, which come from its forces, are now and then rough. ", "definitions": "A local mode here lies outside the perfect crystal's phonon bands (over 1% above their top, or in a gap and 2.5% clear of them), and has at least 30% of its kinetic energy on the light atoms and their neighbours. The defect's other atoms may have modes of their own, which are given apart, and only where they were calculated and lie over 2% above the bands. The point group is that of the atoms within about 3 Å of the defect, to 0.05 Å. Modes that it makes degenerate are given as one, at their mean, since the cell's shape and its k-points can split them, and can lower the point group too. Wavenumbers are harmonic unless they're called anharmonic, and are for each element's commonest isotope. Whether a mode shows in infrared absorption or Raman scattering isn't calculated. A light atom's force constants and own wavenumbers are with every other atom held, along its three principal axes, and aren't lines of a spectrum. Its quartiles are those of the wavenumbers among which its kinetic energy along that axis is shared once all atoms move. Inside the host's bands these are rough, since they rest mostly on the perfect crystal's force constants, and are no sharp lines. A small v is a vacancy.", "structure_in_r²SCAN": {"shape": "One N lies 0.76 Å from a 4-fold site of C, with 1 C at 1.38 Å and 2 Si at 1.68 to 1.71 Å. Of the host's other atoms, these have drawn apart: Si–C from 1.90 to 2.50 Å and C–Si from 1.88 to 2.52 Å.", "point_group": "Cs", "atoms_Å": {"N#1": "0.000 0.000 0.000", "C#2": "0.001 -1.128 0.792", "Si#3": "0.000 -0.467 -1.618", "Si#4": "0.002 1.384 1.004", "C#5": "0.002 1.140 2.899", "Si#6": "-1.654 -1.669 1.201", "Si#7": "1.657 -1.667 1.202"}, "largest_force_left_eV/Å": 0.008}, "electrons_in_r²SCAN": {"net_spin_μB": 1, "moments_in_the_atoms'_spheres_μB": {"N#1": 0.06, "C#2": 0.41}, "least_gap_within_one_spin_at_the_k_point_eV": 1.94, "energies_of_other_net_spins_above_it_unrelaxed_eV": {"3 μB": 2.62}}, "top_of_the_host's_phonon_bands_in_r²SCAN": "956 cm⁻¹, from the force constants of a perfect cell of 160 sites. Those lack the long-range field of the longest longitudinal optical waves, which may lie higher, or in a gap. Without that field a gap among the optical bands can also close, and a mode in it then isn't listed.", "local_modes": [{"r²SCAN_wavenumber_cm⁻¹": 1331, "degeneracy": 1, "lies": "39% above the host's phonon bands", "motion": "It mainly stretches C#2–N#1.", "shares_of_its_kinetic_energy": {"C#2": 0.52, "N#1": 0.47}, "moves_for_a_longest_of_1": {"N#1": "0.00 0.71 -0.51", "C#2": "0.00 -0.82 0.57"}, "changes_of_bonds_with_those_moves": {"N#1–C#2": 1.88, "N#1–Si#3": -0.32, "N#1–Si#4": -0.28}, "direction_of_N#1's_move": "54° from the c axis", "isotopes_in_r²SCAN": [{"change": "¹⁵N in place of ¹⁴N at N#1", "wavenumber_cm⁻¹": 1311, "shift_cm⁻¹": -20.7}, {"change": "¹³C in place of ¹²C at C#2", "wavenumber_cm⁻¹": 1305, "shift_cm⁻¹": -26.8}], "by_method_cm⁻¹": {"r²SCAN": 1331, "HSE06": 1366, "PBEsol": 1325, "RPBE": 1312}, "methods'_range_as_%_of_their_mean": 4.0}, {"r²SCAN_wavenumber_cm⁻¹": 1053, "degeneracy": 1, "lies": "10% above the host's phonon bands", "motion": "It's mostly a motion of other atoms, with under a tenth of its kinetic energy on N#1.", "shares_of_its_kinetic_energy": {"C#2": 0.75, "Si#6": 0.1, "Si#7": 0.1, "N#1": 0.02}, "moves_for_a_longest_of_1": {"N#1": "0.01 0.10 0.13", "C#2": "-1.00 0.00 0.00", "Si#6": "0.23 0.05 -0.04", "Si#7": "0.23 -0.04 0.04"}, "changes_of_bonds_with_those_moves": {"N#1–Si#3": 0.2, "N#1–Si#4": -0.19}, "isotopes_in_r²SCAN": [{"change": "¹⁵N in place of ¹⁴N at N#1", "wavenumber_cm⁻¹": 1053, "shift_cm⁻¹": -0.2}, {"change": "¹³C in place of ¹²C at C#2", "wavenumber_cm⁻¹": 1021, "shift_cm⁻¹": -32.1}], "by_method_cm⁻¹": {"r²SCAN": 1053, "HSE06": 1057, "PBEsol": 1022, "RPBE": 1031}, "methods'_range_as_%_of_their_mean": 3.4}, {"r²SCAN_wavenumber_cm⁻¹": 1045, "degeneracy": 1, "lies": "9% above the host's phonon bands", "shares_of_its_kinetic_energy": {"N#1": 0.72, "Si#3": 0.12, "Si#4": 0.07, "C#2": 0.03}, "moves_for_a_longest_of_1": {"N#1": "0.00 0.58 0.81", "C#2": "0.20 0.01 0.03", "Si#3": "0.00 -0.09 -0.28", "Si#4": "0.00 -0.17 -0.14", "Si#6": "-0.05 0.00 0.02"}, "changes_of_bonds_with_those_moves": {"N#1–Si#3": 1.23, "N#1–Si#4": -1.17}, "direction_of_N#1's_move": "35° from the c axis", "isotopes_in_r²SCAN": [{"change": "¹⁵N in place of ¹⁴N at N#1", "wavenumber_cm⁻¹": 1019, "shift_cm⁻¹": -25.8}], "by_method_cm⁻¹": {"r²SCAN": 1045, "HSE06": 1049, "PBEsol": 1018, "RPBE": 1023}, "methods'_range_as_%_of_their_mean": 3.0}, {"r²SCAN_wavenumber_cm⁻¹": 678, "degeneracy": 1, "lies": "in the gap between the host's phonon bands, from 627 to 740 cm⁻¹", "shares_of_its_kinetic_energy": {"N#1": 0.16, "C#2": 0.14, "Si#3": 0.12, "Si#4": 0.11, "C#5": 0.07, "Si#7": 0.07, "Si#6": 0.06}, "moves_for_a_longest_of_1": {"N#1": "0.00 -0.86 0.50", "C#2": "0.00 -0.77 0.61", "Si#3": "0.00 -0.03 -0.60", "Si#4": "0.00 0.52 0.27", "C#5": "-0.02 0.55 0.49", "Si#6": "0.36 0.21 -0.16", "Si#7": "-0.37 0.21 -0.16"}, "changes_of_bonds_with_those_moves": {"N#1–Si#3": 0.83, "N#1–Si#4": 0.99}, "isotopes_in_r²SCAN": [{"change": "¹⁵N in place of ¹⁴N at N#1", "wavenumber_cm⁻¹": 674, "shift_cm⁻¹": -3.8}]}], "light_atoms_in_r²SCAN": [{"atom": "N#1", "neighbours_Å": {"C#2": 1.378, "Si#3": 1.684, "Si#4": 1.71}, "principal_axes": [{"axis": "0.00 -0.83 0.56", "force_constant_eV/Å²": 50.8, "own_wavenumber_cm⁻¹": 993, "quartiles_cm⁻¹": [500, 750, 1330]}, {"axis": "0.00 0.56 0.83", "force_constant_eV/Å²": 44.6, "own_wavenumber_cm⁻¹": 931, "quartiles_cm⁻¹": [930, 1050, 1050]}, {"axis": "1.00 0.00 0.00", "force_constant_eV/Å²": 5.52, "own_wavenumber_cm⁻¹": 327, "quartiles_cm⁻¹": [230, 260, 380]}]}], "bonds_by_method_Å": {"N#1–C#2": {"r²SCAN": 1.378, "HSE06": 1.373, "PBEsol": 1.374, "RPBE": 1.381}}, "host_crystal": {"primitive_cell_Å": ["3.0779 0.0000 0.0000", "-1.5390 2.6655 0.0000", "0.0000 0.0000 10.0772"], "supercell_matrices": {"96 sites": [[4, 2, 0], [-2, 2, 0], [1, 2, 1]]}}, "run_times": ["r²SCAN relaxation, force constants and local modes, in VASP, in the small cell (97 atoms): 4,138 s on 16 vCPUs (AMD EPYC).", "HSE06 relaxation and displacements, in VASP, in the small cell (97 atoms): 2,347 s on 32 vCPUs (Intel Xeon).", "PBEsol relaxation and displacements, in VASP, in the small cell (97 atoms): 925 s on 16 vCPUs (AMD EPYC).", "RPBE relaxation and displacements, in VASP, in the small cell (97 atoms): 1,174 s on 16 vCPUs (AMD EPYC).", "r²SCAN single point at another spin, in VASP, in the small cell (97 atoms): 128 s on 16 vCPUs (Intel Xeon)."]}